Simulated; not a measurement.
{"formula": "LuCd2SbO6", "space_group": "R3", "property": "Bader charges", "method": {"name": "r²SCAN, with Bader's analysis of the density", "program": "our DFT code", "known_error": "In our tests on over 100 crystals, our DFT code's and VASP's mean charges of an element differed by 0.01 e in the median, and by about 0.3 e at most, in perchlorates, where our DFT code's match a calculation with all the electrons."}, "notes": ["A Bader charge is not an oxidation state: in a salt it's usually smaller, and in an alloy it also counts how the atoms share the space.", "Our own script averages the atoms' charges, and gives any maximum of the density on a bond between two like atoms of a non-metal or metalloid to those atoms.", "The values leave out spin–orbit coupling.", "The remaining notes are on the crystal's structure and ground state.", "The gap of an oxide of Zn, Cd, In or tetravalent Sn in r²SCAN is often half the real one."], "structure": {"cell": {"a": 5.567, "c": 14.372}, "sites": [["Lu", "3a", 0, 0, 0], ["Cd", "3a", 0, 0, 0.2251], ["Cd", "3a", 0, 0, 0.7291], ["Sb", "3a", 0, 0, 0.5044], ["O", "9b", 0.0331, 0.6296, 0.2574], ["O", "9b", 0.0606, 0.3414, 0.0982]], "relaxed_in": "r²SCAN", "starting_structure": "a guess, made by putting other elements into another crystal's structure, and relaxing or resizing it with learned potentials"}, "values": {"mean_charges_e": {"Lu": 2.23, "Cd": 1.31, "Sb": 3.07, "O": -1.32}, "mean_basin_volumes_Å3": {"Lu": 11.6, "Cd": 14.9, "Sb": 8.9, "O": 13.1}}, "ground_state": {"method": "r²SCAN", "program": "our DFT code", "energy_above_hull_meV_per_atom": 0, "magnetic_order": "none"}, "run_times": {"this_property": ["Our DFT code, r²SCAN single point with Bader charges (10 atoms, 7×7×7 k-mesh): 39 s on 4 vCPUs (Intel Xeon)."]}}